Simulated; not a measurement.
{"solid": "Ta6Zn7", "about": "A crystal that was tested as a rival to conductors in their atomic layer deposition. It may be unstable, or no solid at these temperatures. It was relaxed from a database's structure, with no shaking. No other forms were searched, so this needn't be the lowest or the usual one.", "method": "Plane-wave PAW DFT, with no Hubbard U or spin–orbit coupling. rev-vdW-DF2 made the structures, and the other functionals are single points on those. Each energy had a search for lower electronic states, and is extrapolated to no smearing. optB88-vdW is close kin to rev-vdW-DF2, so their agreement shows little, and RPBE has no dispersion, which leaves layered and molecular crystals strained or unbound. Every functional's thermal terms come from rev-vdW-DF2's harmonic phonons (by phonopy), at a fixed volume, with no electronic, magnetic or configurational entropy. Melting, sublimation and other changes of phase are ignored.", "lab_check": "This sort of solid hasn't been checked against measurements here.", "formation_in_eV_an_atom": {"from": "solid Ta and solid Zn", "static_energy": {"rev-vdW-DF2": -0.089, "r²SCAN+rVV10": -0.164, "optB88-vdW": -0.073, "RPBE": -0.074}, "agreement_on_that": "The methods agree on the sign, and range over 0.09 eV an atom, or 91% of their mean.", "enthalpy_at_298_K": {"rev-vdW-DF2": -0.087, "r²SCAN+rVV10": -0.162, "optB88-vdW": -0.071, "RPBE": -0.073}, "free_energy_at_200_°C": {"rev-vdW-DF2": -0.051, "r²SCAN+rVV10": -0.126, "optB88-vdW": -0.034, "RPBE": -0.036}, "free_energy_at_300_°C": {"rev-vdW-DF2": -0.043, "r²SCAN+rVV10": -0.118, "optB88-vdW": -0.026, "RPBE": -0.028}, "free_energy_at_400_°C": {"rev-vdW-DF2": -0.035, "r²SCAN+rVV10": -0.11, "optB88-vdW": -0.019, "RPBE": -0.02}}, "in_rev-vdW-DF2": {"space_group": "R-3m (166)", "volume_in_Å³_an_atom": 15.38, "shortest_distances_in_Å": {"Ta–Ta": 2.494, "Ta–Zn": 2.809, "Zn–Zn": 2.475}, "structure": {"cell": {"a_Å": 5.03, "b_Å": 5.03, "c_Å": 9.577, "alpha": 105.225, "beta": 105.225, "gamma": 60.0}, "fractional_positions": "Ta 0.1648 0.1648 0.4943; Ta 0.8352 0.8352 0.5057; Ta 0.3505 0.3505 0.0514; Ta 0.6495 0.6495 0.9486; Ta 0.4545 0.4545 0.3634; Ta 0.5455 0.5455 0.6366; Zn 0.0000 0.0000 0.0000; Zn 0.0939 0.0939 0.7737; Zn 0.5859 0.0939 0.7737; Zn 0.0939 0.5859 0.7737; Zn 0.9061 0.9061 0.2263; Zn 0.4141 0.9061 0.2263; Zn 0.9061 0.4141 0.2263"}, "phonons": {"atoms_in_the_supercell": 39, "highest_in_cm⁻¹_with_no_LO–TO_splitting": 301, "zero_point_energy_in_eV_an_atom": 0.028, "entropy_at_298_K_in_J/K_a_mole_of_formula_units": 453.7}}, "run_times": ["rev-vdW-DF2 relaxation of a crystal (13 atoms): 11 s on 16 vCPUs (AMD EPYC).", "rev-vdW-DF2 single point, with a search for lower electronic states (13 atoms): 23 s on 16 vCPUs (AMD EPYC).", "r²SCAN+rVV10 single point, with a search for lower electronic states (13 atoms): 64 s on 16 vCPUs (AMD EPYC).", "optB88-vdW single point, with a search for lower electronic states (13 atoms): 34 s on 16 vCPUs (AMD EPYC).", "RPBE single point, with a search for lower electronic states (13 atoms): 22 s on 16 vCPUs (AMD EPYC).", "rev-vdW-DF2 forces for phonopy's finite displacements, in the DFT code (39 atoms): 321 s on 16 vCPUs (AMD EPYC)."]}